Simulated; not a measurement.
{"material": "amorphous As₂₀Se₄₇.₂S₃₂.₈", "family": "chalcogenide glasses", "design": {"Ge": 0, "As": 20, "Sb": 0, "Si": 0, "Ga": 0, "chalcogens": {"Se": 59, "S": 41}}, "nominal_atomic_percent": {"As": 20, "Se": 47.2, "S": 32.8}, "method": "One small cell of this glass, which a learned potential quenched from the melt. r²SCAN-D3 in the DFT code relaxed the atoms without spin, in a cell whose volume the potential had set, and HSE06 was run on the result. A gap lies between a cell's highest filled and lowest empty levels at Γ. The gap without tail states leaves about four orbitals per hundred atoms out of each band. The formation energy is from the elements' crystals, with no correction. The quench is many orders of magnitude faster than any real melt's, and the glass has no hydrogen or pores, so a deposited film may be denser or lighter. This composition may crystallise or unmix when it is really melted. In tests r²SCAN-D3 lowered the potential's resting cells by 20 to 75 meV/atom, so the potential's structures are approximate.", "check_against_measurements": "None of these values has been checked against measurements.", "atoms_in_the_cell": {"As": 16, "S": 26, "Se": 38}, "shows_crystalline_order": false, "formation_energy_ev_per_atom": 0.029, "r2scan_gap_ev": 1.484, "r2scan_gap_without_tail_states_ev": 1.869, "hse06_gap_ev": 2.11, "hse06_gap_without_tail_states_ev": 2.504, "relaxation": {"converged": true, "steps": 26, "energy_change_ev": -5.172, "largest_force_left_ev_per_angstrom": 0.055}, "structure_from_the_learned_potential": {"cubic_cell_side_angstrom": 13.378, "positions_angstrom": {"As": [[2.872, 12.189, 6.135], [10.357, 5.077, 13.027], [6.16, 11.21, 6.504], [0.322, 1.912, 6.819], [7.784, 4.649, 5.687], [12.962, 9.986, 10.907], [4.424, 6.35, 1.97], [11.903, 9.921, 2.601], [10.686, 1.249, 2.464], [3.314, 3.82, 7.287], [7.541, 6.836, 8.102], [3.47, 2.049, 3.973], [0.585, 2.19, 2.31], [6.904, 11.16, 10.386], [6.083, 4.394, 12.515], [12.892, 8.482, 7.802]], "S": [[0.727, 11.882, 6.905], [10.047, 10.835, 3.604], [13.049, 12.148, 10.193], [5.717, 4.003, 4.823], [4.087, 10.613, 7.237], [4.041, 11.34, 12.41], [1.697, 8.677, 8.402], [8.527, 9.559, 10.601], [9.77, 3.322, 2.716], [1.213, 6.93, 0.38], [0.933, 6.718, 2.41], [5.287, 1.202, 2.842], [8.956, 7.063, 2.379], [4.605, 0.654, 1.011], [1.728, 9.496, 10.282], [7.678, 12.537, 12.029], [7.399, 6.067, 11.568], [0.04, 11.248, 3.716], [0.009, 7.151, 6.008], [12.975, 10.733, 5.64], [1.86, 8.35, 3.217], [1.407, 3.738, 6.065], [9.784, 9.846, 9.009], [2.554, 5.368, 8.77], [6.114, 0.119, 6.378], [7.58, 6.904, 5.837]], "Se": [[11.456, 5.256, 7.763], [1.949, 8.036, 5.437], [10.755, 6.731, 3.578], [5.261, 8.606, 1.556], [9.192, 5.022, 10.856], [10.994, 12.827, 10.548], [8.446, 0.364, 2.303], [8.891, 11.48, 1.838], [11.298, 3.339, 9.116], [0.135, 2.603, 9.139], [12.324, 6.742, 9.375], [12.098, 1.977, 12.666], [3.224, 6.213, 13.225], [0.771, 1.192, 0.111], [7.322, 4.432, 8.028], [11.603, 2.636, 5.784], [11.553, 4.633, 2.722], [9.852, 12.026, 8.624], [7.65, 2.592, 12.925], [6.997, 1.115, 11.207], [6.354, 5.014, 1.429], [1.753, 0.437, 3.484], [0.498, 10.433, 13.105], [12.541, 4.26, 12.42], [2.564, 3.579, 2.338], [11.096, 0.586, 4.782], [5.243, 0.715, 8.305], [11.954, 11.356, 0.666], [2.915, 0.45, 7.917], [4.653, 11.766, 1.132], [4.394, 6.021, 9.787], [5.681, 11.21, 4.123], [4.259, 5.375, 5.637], [11.172, 7.33, 12.818], [9.53, 8.445, 0.716], [5.295, 7.73, 8.407], [6.042, 8.925, 3.756], [5.507, 9.806, 11.822]]}}, "structure_relaxed_by_dft": {"cubic_cell_side_angstrom": 13.378, "positions_angstrom": {"As": [[2.316, 12.378, 6.88], [10.439, 5.39, 12.831], [5.224, 10.655, 6.416], [0.695, 1.947, 7.084], [8.31, 4.585, 5.848], [13.02, 10.229, 11.291], [4.502, 6.345, 1.816], [11.524, 10.329, 2.93], [10.37, 1.182, 3.562], [4.078, 3.543, 7.049], [7.669, 6.757, 8.084], [4.148, 1.489, 3.274], [0.924, 1.745, 2.277], [7.261, 11.452, 10.25], [6.277, 4.162, 12.378], [13.282, 8.126, 7.891]], "S": [[0.16, 11.722, 7.276], [9.348, 10.499, 3.651], [0.224, 12.265, 10.422], [6.551, 3.847, 4.57], [3.339, 10.508, 7.639], [3.954, 11.406, 11.252], [0.803, 7.4, 9.898], [9.037, 10.035, 10.603], [9.612, 3.144, 2.687], [1.662, 7.625, 0.405], [0.519, 7.047, 2.01], [5.501, 0.852, 1.51], [9.018, 6.947, 2.265], [4.257, 0.9, 13.287], [1.56, 9.158, 10.621], [7.458, 12.862, 11.978], [7.521, 6.013, 11.708], [12.707, 11.997, 4.007], [0.333, 6.458, 6.396], [0.145, 10.747, 5.48], [1.076, 8.31, 3.552], [2.169, 3.14, 5.863], [10.017, 10.47, 8.854], [3.005, 5.125, 8.299], [5.443, 12.964, 6.35], [7.986, 6.827, 5.832]], "Se": [[11.031, 5.261, 7.417], [2.047, 7.265, 5.244], [10.609, 6.303, 3.68], [5.597, 8.459, 1.332], [9.271, 5.139, 10.708], [11.637, 13.222, 10.709], [8.114, 0.438, 3.826], [8.291, 11.958, 2.406], [11.366, 3.511, 8.982], [0.286, 3.284, 9.13], [11.044, 7.368, 8.435], [12.014, 2.37, 13.086], [3.117, 6.034, 13.258], [0.659, 1.271, 13.278], [7.202, 4.4, 8.017], [12.505, 2.941, 5.536], [11.403, 4.435, 2.494], [10.357, 12.672, 8.803], [8.082, 2.673, 12.987], [8.417, 1.341, 11.103], [6.111, 4.62, 1.368], [2.33, 13.3, 2.99], [0.174, 10.671, 0.257], [12.67, 4.595, 12.413], [2.844, 3.197, 2.218], [10.561, 1.654, 5.904], [5.236, 0.16, 8.444], [11.469, 11.618, 0.893], [2.876, 0.539, 8.734], [3.324, 12.258, 13.171], [4.485, 6.061, 9.623], [4.424, 10.517, 4.162], [4.798, 4.98, 5.221], [11.129, 7.655, 12.654], [9.75, 8.584, 1.028], [5.425, 7.727, 8.303], [6.069, 8.848, 3.556], [5.717, 10.076, 11.477]]}}, "run_times": ["a learned potential's quench at 0.5 K/ps in LAMMPS, 4 melts to a run, 4 runs (399 to 400 atoms): 5,778 to 5,901 s each on 4 vCPUs (AMD EPYC).", "a learned potential's quench of 6 small cells in LAMMPS (80 atoms): 535 s on 4 vCPUs (AMD EPYC).", "r²SCAN-D3 relaxation, 6 runs (79 to 81 atoms): 294 to 717 s each on 16 vCPUs (AMD EPYC, Intel Xeon).", "r²SCAN-D3 single point, 6 runs (79 to 81 atoms): 12 to 19 s each on 16 vCPUs (AMD EPYC).", "HSE06 single point, 6 runs (79 to 81 atoms): 31 to 37 s each on 16 vCPUs (AMD EPYC, Intel Xeon)."]}